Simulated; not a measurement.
{"property": "segregation of a dopant, solute or vacancy to a planar fault", "host": "GaP", "host_structure": "zinc-blende", "fault": "intrinsic stacking fault on (1 1 1)", "guest": "Y on a site of Ga, neutral", "series": ["Guests on sites of Ga at the intrinsic stacking fault on (1 1 1) in zinc-blende GaP"], "definition": "A segregation energy is that of the cell with the guest at a site, less that with it at the reference, 12.2 Å from the fault's middle. A negative one means that the fault binds the guest. The record is for this charge alone, which needn't be the stable one.", "method": "r²SCAN in VASP 6.6.1, with plane waves and PAW, in a fixed periodic cell of 192 sites, in which the faults lie 25 Å apart and the guest 13.4 Å from its images. The learned potential PET-MAD, which knows no charge, relaxed 24 starts, with the guest or its neighbours pushed off each site. r²SCAN relaxed every atom, from each ideal site, shaken and without symmetry. It took the PAW files P, Ga and Y_sv, and our own optimiser moved the atoms. Any Bader charges are critic2's, on VASP's grid, and any moments are within the PAW spheres. The plane waves had a cutoff of 350 eV, with Gaussian smearing of 0.01 eV, and energies are taken to zero width. The k-mesh was 2×2×1, shifted off Γ. Each final structure was run with and without spin, unless it had closed shells and a gap of over 0.4 eV, and the lower state kept. HSE06 and PBEsol repeated the main sites as single points on r²SCAN's structures, at 350 and 350 eV. The structures were scaled by 1.001 for PBEsol, which brings the pure host to that functional's own volume. HSE06 began from r²SCAN's spin, at the one k-point (¼, ¼, ¼) and with a coarser grid for the orbitals, and its energies add r²SCAN's change from those to its own mesh and grid. There is no spin–orbit coupling, and no vibration or temperature. Neighbours are listed out to 2.89 Å, or to 1.22 times the nearest one's distance if that is more. The clean fault's and the perfect crystal's values are from smaller cells, with their own meshes and cutoffs.", "known_errors": "No segregation energy has been checked against a measurement. Wider or longer cells moved ten guests' energies by 0.003 eV (3%) on average, and at most by 0.019. A search with about three times the starts, and harder shakes, changed one of 32 cases drawn at random by over 0.01 eV: an interstitial H, by 0.08. None of those guests had a lone pair. Any checks and tests that are quoted were made in another program, our DFT code, on like cells. On 33 cases in semiconductors, the two programs' segregation energies differed on average by 0.005 eV (2%) in r²SCAN and 0.004 (2%) in HSE06, and at most by 0.04 of 1.5 eV.", "segregation_energy_on_the_site_nearest_the_fault's_middle_eV": {"r2SCAN": -0.198, "HSE06": -0.18, "PBEsol": -0.179}, "agreement": "The methods agree on the sign. They span 0.019, or 10% of their mean size.", "sites": [{"height_ang": 0.4, "segregation_energy_eV": {"r2SCAN": -0.198, "HSE06": -0.18, "PBEsol": -0.179}, "r2SCAN": {"without_the_guest": {"stacking": "hexagonal", "neighbours_ang": "3 P at 2.369, 1 P at 2.377"}, "neighbours_ang": "3 P at 2.639, 1 P at 2.665", "move_off_the_site_ang": 0.12, "bader_charge_e": 1.8, "gap_on_a_mesh_that_misses_the_band_edges_eV": 2.07}}, {"height_ang": -2.78, "segregation_energy_eV": {"r2SCAN": -0.064, "HSE06": -0.061, "PBEsol": -0.065}, "r2SCAN": {"without_the_guest": {"stacking": "hexagonal", "neighbours_ang": "3 P at 2.369, 1 P at 2.377"}, "neighbours_ang": "1 P at 2.627, 3 P at 2.635", "move_off_the_site_ang": 0.01, "bader_charge_e": 1.8, "gap_on_a_mesh_that_misses_the_band_edges_eV": 2.06}}, {"height_ang": 3.57, "segregation_energy_eV": {"r2SCAN": -0.137}, "r2SCAN": {"without_the_guest": {"stacking": "cubic", "neighbours_ang": "4 P at 2.368"}, "neighbours_ang": "3 P at 2.636, 1 P at 2.672", "move_off_the_site_ang": 0.14, "bader_charge_e": 1.8, "gap_on_a_mesh_that_misses_the_band_edges_eV": 2.05}}, {"height_ang": -5.94, "segregation_energy_eV": {"r2SCAN": 0.007}, "r2SCAN": {"without_the_guest": {"stacking": "cubic", "neighbours_ang": "4 P at 2.367"}, "neighbours_ang": "4 P at 2.633", "move_off_the_site_ang": 0.0, "bader_charge_e": 1.8, "gap_on_a_mesh_that_misses_the_band_edges_eV": 2.07}}, {"height_ang": 9.88, "segregation_energy_eV": {"r2SCAN": -0.002}, "r2SCAN": {"without_the_guest": {"stacking": "cubic", "neighbours_ang": "4 P at 2.367"}, "neighbours_ang": "4 P at 2.635", "move_off_the_site_ang": 0.02, "bader_charge_e": 1.8, "gap_on_a_mesh_that_misses_the_band_edges_eV": 2.06}}, {"height_ang": -12.25, "role": "the reference", "stands_at_eV": 0.0, "r2SCAN": {"without_the_guest": {"stacking": "cubic", "neighbours_ang": "4 P at 2.367"}, "neighbours_ang": "4 P at 2.635", "move_off_the_site_ang": 0.02, "bader_charge_e": 1.8, "gap_on_a_mesh_that_misses_the_band_edges_eV": 2.05}}], "change_in_the_fault's_energy_for_each_percent_of_those_sites_mJ_per_m2": {"about": "It's an estimate for dilute guests spread at random, with no segregation. One part sums the energies on the 4 atomic planes of Ga nearest the fault, and is uncertain by about 0.2, from the reference alone. The other is from the fault's own stress, as each per cent changes the lattice by +0.158%, taken as alike along all axes.", "r2SCAN": -3.6, "its_parts": {"from_the_sites": -4.9, "from_the_lattice": 1.3}}, "relaxation_volume_at_the_reference_from_the_cell's_pressure_r2SCAN_ang3": 19.4, "clean_fault_r2SCAN": {"energy_mJ_per_m2": 45.1, "expansion_along_the_normal_ang": 0.031, "volume_for_each_site_ang3": 20.44}, "perfect_crystal_r2SCAN": {"space_group": "F-43m (216)", "unstrained_cell_to_which_the_indices_refer": {"a_ang": 5.466, "b_ang": 5.466, "c_ang": 5.466, "alpha": 90.0, "beta": 90.0, "gamma": 90.0}, "bulk_modulus_at_fixed_shape_and_sites_GPa": 91, "unstrained_gap_on_its_own_denser_mesh_eV": 1.9}, "structures_r2SCAN": {"about": "The atoms are those nearest the guest, in Å from it, with z along the fault's normal.", "cell_ang": [[11.596, -6.695, 0.0], [0.0, 13.39, 0.0], [0.0, 0.0, 25.28]], "at_a_height_of_0.4_ang": ["Y 0.000 0.000 0.000", "P -2.185 -1.263 -0.771", "P 0.002 2.524 -0.770", "P 2.187 -1.261 -0.770", "P 0.001 0.000 2.665", "P 0.002 0.001 -3.796", "Ga -1.986 -1.147 -3.107", "Ga 0.003 2.296 -3.107", "Ga 1.990 -1.147 -3.106", "Ga -3.945 -0.007 0.123", "Ga -1.977 -3.414 0.123", "Ga -1.965 3.422 0.123", "Ga 1.970 3.421 0.123", "Ga 1.982 -3.414 0.123", "Ga 3.948 -0.006 0.123", "Ga -1.951 -1.127 3.331", "Ga 0.001 2.254 3.331", "Ga 1.953 -1.128 3.331"], "at_the_reference": ["Y 0.000 0.000 0.000", "P -0.002 0.001 2.635", "P 2.143 1.237 -0.906", "P 0.000 -2.474 -0.905", "P -2.143 1.237 -0.905", "Ga 1.966 -1.135 3.209", "Ga -3.931 0.007 -0.024", "Ga -1.971 3.401 -0.024", "Ga 1.972 3.401 -0.024", "Ga 3.931 0.007 -0.024", "Ga -1.969 -1.135 3.209", "Ga -1.960 -3.409 -0.024", "Ga 1.960 -3.408 -0.024", "Ga -0.001 2.273 3.209", "Ga -1.973 1.139 -3.241", "Ga 1.974 1.139 -3.242", "Ga 0.001 -2.279 -3.242"]}, "run_times": ["r²SCAN relaxation of the perfect crystal, in VASP (2 atoms): 101 s on 16 vCPUs (AMD EPYC).", "r²SCAN relaxation of a fault, with single points of it and of the perfect crystal, in VASP (16 atoms): 379 s on 32 vCPUs (AMD EPYC).", "a search of a guest's sites and forms on the learned potential PET-MAD (192 atoms): 112 s on 16 vCPUs (Intel Xeon).", "r²SCAN runs of the wide cell without a guest, in VASP, 2 runs (192 atoms): 428 to 2,044 s each on 32 vCPUs (AMD EPYC, Intel Xeon).", "r²SCAN relaxation and single point of a guest at one site, in VASP, 6 runs (192 atoms): 1,483 to 2,457 s each on 32 vCPUs (AMD EPYC).", "HSE06 single points on r²SCAN's structures, in VASP, 3 runs (192 atoms): 1,768 to 2,448 s each on 32 vCPUs (AMD EPYC, Intel Xeon).", "PBEsol search for the perfect crystal's volume, in VASP (2 atoms): 11 s on 16 vCPUs (AMD EPYC).", "PBEsol single points on r²SCAN's structures, in VASP, 3 runs (192 atoms): 182 to 245 s each on 32 vCPUs (AMD EPYC, Intel Xeon)."]}